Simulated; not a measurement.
{"material": "R-3c Ba₃W₂O₉(01-12) on Cc Cu₂GeS₃(010)", "family": "junctions of semiconductors and insulators", "design": {"substrate": "Cu2GeS3", "film": "Ba3W2O9", "fit": 1}, "method": "One abrupt interface between two stoichiometric slabs in vacuum, at 0 K, with the film strained to the substrate. Indices are on the axes of each space group's standard setting. Each crystal was relaxed beforehand in r²SCAN+rVV10 in VASP. The learned potential PET-MAD ranked its faces and endings, and with D3 chose the arrangement, and but for magnetic metals and some other magnets set the film's thinning and inner displacements and each slab's far face, which DFT holds as they are. r²SCAN+rVV10 in our DFT code (PAW, 480 eV, dipole correction) relaxed up to 6 Å on each side of the interface, and the same atoms of each slab alone, for up to three pairs of endings. The values are those of the pair with the highest work of separation less the cost of its two cuts, which is the potential's less what the bare slabs gain in DFT. Band edges are those of the unstrained bulk crystals in HSE06, plus any spin–orbit shift from r²SCAN in VASP, lined up by the atoms' potentials in each slab's middle, and followed to the interface along any field there.", "check_against_measurements": {"summary": "The valence offsets were compared with published measurements on 103 pairs, whatever face was measured, and the conduction offsets on 40, many of them derived from measured gaps. They were 0.91 and 0.93 eV off (root mean square). Half of the valence offsets were within 0.38 eV, but 19 missed by over 1 eV, and the worst by 3.9 eV. Sorted afterwards, those with a face that is said to be made neutral by a partly filled plane, or with a warning of a field, did no better than predicting no change, and those with a gap of over 6 eV were about 1.2 eV off. The work and the dipole are unchecked. About a fifth of the library was added after this comparison: most of its magnets, ordered alloys and semimetals, every crystal of over 24 atoms, and those with Pr, Nd or a noble gas.", "properties": {"valence offset": {"bar": "missed, with a mean error in a change of 0.92 eV, against a bar of 0.35 and 1.76 for predicting no change", "least_change_taken_as_resolved": "0.95 eV"}, "conduction offset": {"bar": "missed, with a mean error in a change of 0.70 eV, against a bar of 0.35 and 1.42 for predicting no change", "least_change_taken_as_resolved": "0.95 eV"}}}, "known_limit": "Our DFT code often warns that a k-mesh, which is shifted off Γ, lacks the crystal's symmetry. For 107 bulk crystals with that warning, the HSE06 gaps were within 0.1 eV of VASP's. Its effect on the slabs is untested.", "warnings": ["Only those faces of Ba₃W₂O₉ that have small cells were tried, so it may have one of lower energy.", "Nothing tests how far the two crystals would react in time, or whether this interface could be grown. Other faces, endings or oxygen contents can give very different values."], "caution": "Some of these results are doubtful; see the notes after them.", "substrate": {"formula": "Cu2GeS3", "space_group": "Cc", "lattice_lengths_A": [6.401, 11.17, 6.419], "face": "(010)", "cells_in_the_ending": 1, "outer_planes_before_relaxing": "CuGeS₂, Cu₂S₂ at 1.9 Å", "on_the_relaxed_bare_face": "each element's outermost atom lies at a depth of 0.0 Å for S, 0.7 Å for Ge and 0.8 Å for Cu", "hse06_gap_eV": 1.23, "r2scan_rvv10_gap_without_spin_orbit_coupling_eV": 0.46, "spin_orbit_coupling_included": true, "bare_ionisation_energy_eV": 5.76, "bare_electron_affinity_eV": 4.53}, "film": {"formula": "Ba3W2O9", "space_group": "R-3c", "lattice_lengths_A": [10.1, 10.1, 13.839], "face": "(01-12)", "cells_in_the_ending": 1, "outer_planes_before_relaxing": "O₂, Ba₂O₂ at 0.9 Å, W₂O₂ at 1.6 Å, O₂ at 1.8 Å (the cut goes through a plane of O₄, and leaves it partly filled, with O₂)", "on_the_relaxed_bare_face": "each element's outermost atom lies at a depth of 0.0 Å for O, 1.0 Å for Ba and 1.3 Å for W", "note": "The lattice lengths are the unstrained crystal's, and the bare levels the strained film's.", "hse06_gap_eV": 4.92, "r2scan_rvv10_gap_without_spin_orbit_coupling_eV": 3.89, "spin_orbit_coupling_included": true, "bare_ionisation_energy_eV": 7.13, "bare_electron_affinity_eV": 2.2}, "fit": "1 cell of Ba₃W₂O₉(01-12) on 2 of Cu₂GeS₃(010), with [01-1-1] along [101], in 77.7 Å² and 208 atoms; the film is strained by +3.4% and +0.1% in the plane and −1.1% along its normal", "values": {"valence_offset_eV": -3.11, "conduction_offset_eV": 0.59, "work_of_separation_J_per_m2": 0.65, "shortest_distance_across_A": 1.83, "interface_dipole_eV": -1.74, "alignment": "straddling (type I), with the lower conduction edge in Cu₂GeS₃ and the higher valence edge in Cu₂GeS₃"}, "standard_errors": {}, "definitions": {"valence_offset_eV": "The film's valence edge less the substrate's.", "conduction_offset_eV": "The film's conduction edge less the substrate's.", "work_of_separation_J_per_m2": "The energy to part the interface into two relaxed slabs, with the film still strained.", "shortest_distance_across_A": "The shortest distance between an atom of the substrate and one of the film.", "interface_dipole_eV": "How far joining raises the film's levels against the substrate's, from where a common vacuum level puts them."}, "search": ["the learned potential PET-MAD, with D3's dispersion, relaxed 32 placings, and has a work of separation of 0.75 J/m² for this one", "Cu₂GeS₃ ends, before relaxing and in one cell of its face, in CuGeS₂, Cu₂S₂ at 1.9 Å", "Ba₃W₂O₉ ends, before relaxing and in one cell of its face, in O₂, Ba₂O₂ at 0.9 Å, W₂O₂ at 1.6 Å, O₂ at 1.8 Å (the cut goes through a plane of O₄, and leaves it partly filled, with O₂)"], "other_endings": [], "bonding": "shortest distance across 1.83 Å (O–Ge, the film's atom first); contacts within 1.17 times their covalent radii and 0.7 Å of both atoms' shortest: O–Ge 2.6 per nm² at 1.83–1.93 Å, Ba–S 5.2 per nm² at 3.14–3.52 Å, Ba–Cu 2.6 per nm² at 3.37–3.73 Å", "structure": {"cell_A": [[-4.305, 6.067, 0.0], [-8.496, -6.067, 0.0], [0.0, 0.0, 57.6]], "symbols": "S S Cu Ge S Cu Cu S Ge Cu S S S S Cu Ge S Cu Cu S Ge Cu S S S S Cu Ge S Cu Cu S Ge Cu S S S S Cu Ge S Cu Cu S Ge Cu S S S S Cu Ge S Cu Cu S Ge Cu S S S S Cu Ge S Cu Cu S Ge Cu S S S S Cu Ge S Cu Cu S Ge Cu S S S S Cu Ge S Cu Cu S Ge Cu S S O O Ba Ba O O W W O O O O Ba Ba O O O O O O W W O O Ba Ba O O O O Ba Ba O O W W O O O O Ba Ba O O O O O O W W O O Ba Ba O O O O Ba Ba O O W W O O O O Ba Ba O O O O O O W W O O Ba Ba O O O O Ba Ba O O W W O O O O Ba Ba O O O O O O W W O O Ba Ba O O", "substrate_atoms": 96, "positions_from_the_learned_potential_A": [[-10.55, -0.78, 6.9], [-8.42, -3.73, 7.0], [-12.37, 0.24, 7.69], [-10.28, -2.81, 7.58], [-3.15, 2.24, 8.95], [-9.63, -0.06, 8.9], [-5.32, 2.99, 8.97], [-7.44, -0.78, 9.05], [-4.22, 5.94, 10.82], [-10.64, -3.03, 10.85], [-10.6, -0.74, 10.85], [-8.49, -3.85, 10.87], [-7.45, -0.81, 12.72], [-3.15, 2.28, 12.74], [-9.6, -0.0, 12.75], [-5.26, 2.92, 12.78], [-8.47, -3.8, 14.56], [-12.77, -0.0, 14.57], [-10.62, -3.04, 14.62], [-10.63, -0.77, 14.62], [-9.51, -0.12, 16.41], [-5.35, 3.03, 16.44], [-7.4, -0.76, 16.44], [-3.2, 2.22, 16.46], [-10.65, -0.81, 18.31], [-8.45, -3.79, 18.33], [-4.3, 6.07, 18.34], [-10.56, -3.15, 18.36], [-3.18, 2.26, 20.15], [-9.57, -0.0, 20.16], [-5.32, 3.03, 20.2], [-7.43, -0.77, 20.21], [-12.71, -0.12, 21.99], [-2.15, 3.03, 22.02], [-10.6, -0.76, 22.03], [-8.5, -3.84, 22.05], [-7.41, -0.78, 23.91], [-3.17, 2.26, 23.9], [-9.56, 0.04, 23.89], [-5.28, 2.9, 23.96], [-8.51, -3.79, 25.69], [-12.65, 0.02, 25.62], [-2.19, 3.03, 25.8], [-10.55, -0.79, 25.73], [-9.51, -0.03, 27.54], [-4.91, 3.36, 26.96], [-7.43, -0.71, 27.79], [-3.13, 2.24, 27.75], [-4.15, -0.78, 6.9], [-6.32, 2.34, 7.0], [-5.97, 0.24, 7.69], [-8.18, 3.26, 7.58], [-9.55, 2.24, 8.95], [-3.23, -0.06, 8.9], [-7.41, -3.08, 8.97], [-5.34, 5.29, 9.05], [-6.32, -0.13, 10.82], [-4.24, -3.03, 10.85], [-4.2, -0.74, 10.85], [-6.39, 2.22, 10.87], [-5.35, 5.26, 12.72], [-9.55, 2.28, 12.74], [-3.2, -0.0, 12.75], [-7.36, -3.15, 12.78], [-6.38, 2.26, 14.56], [-6.37, -0.0, 14.57], [-8.52, 3.03, 14.62], [-4.22, -0.77, 14.62], [-3.11, -0.12, 16.41], [-7.45, -3.03, 16.44], [-5.3, 5.31, 16.44], [-9.6, 2.22, 16.46], [-4.25, -0.81, 18.31], [-6.35, 2.28, 18.33], [-6.4, -0.0, 18.34], [-8.46, 2.92, 18.36], [-9.58, 2.26, 20.15], [-3.17, -0.0, 20.16], [-7.42, -3.04, 20.2], [-5.33, 5.3, 20.21], [-6.31, -0.12, 21.99], [-8.55, 3.03, 22.02], [-4.2, -0.76, 22.03], [-6.4, 2.22, 22.05], [-5.37, 5.26, 23.87], [-9.55, 2.31, 23.92], [-3.24, -0.02, 23.96], [-7.35, -3.13, 23.94], [-6.43, 2.26, 25.74], [-6.39, -0.04, 25.89], [-8.65, 2.96, 25.94], [-4.21, -0.82, 25.85], [-2.99, 0.02, 27.47], [-7.11, -2.82, 27.15], [-0.83, -0.56, 27.59], [-9.61, 2.17, 27.84], [-5.39, -0.57, 50.7], [-10.0, 0.7, 50.69], [-6.64, -2.91, 49.7], [-7.39, 1.14, 49.69], [-2.52, -0.04, 49.9], [-11.45, -1.83, 49.89], [-4.17, -0.46, 49.37], [-10.5, -0.41, 49.37], [-3.95, -2.29, 49.1], [-8.86, -1.24, 49.1], [-4.7, 1.44, 48.95], [-7.81, -5.34, 48.94], [-1.98, 2.25, 48.18], [-5.27, 4.48, 48.15], [-5.9, -0.63, 48.04], [-9.76, 1.17, 48.04], [-11.02, -0.95, 47.38], [-3.48, -0.15, 47.39], [-7.47, -3.27, 47.22], [-6.75, 1.82, 47.22], [-7.21, -5.06, 46.96], [-5.16, 0.97, 46.97], [-0.37, 0.43, 46.44], [-4.06, 2.34, 46.45], [-4.68, -2.55, 46.38], [-8.35, -0.61, 46.38], [-10.55, 0.94, 45.44], [-5.41, 0.03, 45.44], [-9.72, -2.98, 45.38], [-6.3, 4.06, 45.37], [-2.7, 0.56, 44.5], [-3.41, 4.63, 44.5], [-7.08, -2.43, 44.47], [-7.67, 1.7, 44.46], [-8.7, -3.01, 43.88], [-6.6, 3.06, 43.88], [-8.49, -4.79, 43.59], [-5.01, 2.26, 43.6], [-9.21, -1.03, 43.53], [-3.99, -1.87, 43.52], [-6.42, -0.27, 42.74], [-9.91, 1.8, 42.73], [-10.43, -3.13, 42.73], [-5.9, 4.66, 42.73], [-7.14, 2.56, 41.93], [-8.04, -2.66, 41.94], [-3.54, 0.26, 41.86], [-11.33, -0.72, 41.86], [-3.33, -1.52, 41.58], [-9.74, -1.53, 41.58], [-4.95, -2.11, 40.99], [-8.67, -0.17, 41.0], [-0.83, 0.96, 40.96], [-4.42, 2.97, 40.96], [-2.31, -1.56, 40.09], [-10.03, -2.53, 40.09], [-5.8, 0.53, 40.01], [-6.58, -4.57, 40.0], [-7.28, -2.0, 39.14], [-8.0, 2.06, 39.13], [-3.16, 1.08, 39.1], [-3.76, 5.21, 39.09], [-4.78, 0.49, 38.51], [-11.18, 0.5, 38.51], [-4.58, -1.29, 38.22], [-9.59, -0.31, 38.23], [-5.29, 2.47, 38.16], [-8.57, -4.44, 38.16], [-2.51, 3.24, 37.37], [-1.69, -0.77, 37.36], [-6.51, 0.38, 37.36], [-6.18, -3.98, 37.36], [-11.72, -0.0, 36.56], [-4.12, 0.85, 36.57], [-8.12, -2.31, 36.5], [-7.42, 2.78, 36.49], [-7.91, -4.08, 36.21], [-5.82, 1.98, 36.21], [-1.03, 1.4, 35.62], [-4.75, 3.33, 35.63], [-5.41, -1.6, 35.59], [-9.0, 0.4, 35.59], [-6.88, -4.13, 34.71], [-6.13, 0.98, 34.71], [-10.52, -2.11, 34.49], [-2.57, -1.0, 34.56], [-3.4, 1.52, 33.78], [-4.07, 5.64, 33.76], [-7.81, -1.51, 33.69], [-8.3, 2.74, 33.68], [-9.42, -2.05, 33.06], [-2.91, -1.99, 33.09], [-9.16, -3.83, 32.78], [-5.64, 3.22, 32.83], [-9.95, -0.12, 32.79], [-4.62, -0.86, 32.78], [-7.11, 0.65, 32.08], [-6.21, -3.27, 32.05], [-11.12, -2.14, 31.71], [-2.25, -0.42, 31.86], [-3.47, -2.48, 31.16], [-8.77, -1.7, 31.13], [-4.27, 1.19, 30.99], [-11.97, 0.27, 30.94], [-4.13, -0.63, 30.81], [-10.3, -0.47, 30.75], [-5.81, -1.08, 30.48], [-9.3, 0.98, 30.57], [-1.32, 1.82, 30.3], [-5.02, 3.81, 30.34], [-3.35, -0.64, 29.11], [-10.39, -0.92, 28.94]], "relaxed_positions_A": [[-10.55, -0.78, 6.9], [-8.42, -3.73, 7.0], [-12.37, 0.24, 7.69], [-10.28, -2.81, 7.58], [-3.15, 2.24, 8.95], [-9.63, -0.06, 8.9], [-5.32, 2.99, 8.97], [-7.44, -0.78, 9.05], [-4.22, 5.94, 10.82], [-10.64, -3.03, 10.85], [-10.6, -0.74, 10.85], [-8.49, -3.85, 10.87], [-7.45, -0.81, 12.72], [-3.15, 2.28, 12.74], [-9.6, -0.0, 12.75], [-5.26, 2.92, 12.78], [-8.47, -3.8, 14.56], [-12.77, -0.0, 14.57], [-10.62, -3.04, 14.62], [-10.63, -0.77, 14.62], [-9.51, -0.12, 16.41], [-5.35, 3.03, 16.44], [-7.4, -0.76, 16.44], [-3.2, 2.22, 16.46], [-10.65, -0.81, 18.31], [-8.45, -3.79, 18.33], [-4.3, 6.07, 18.34], [-10.56, -3.15, 18.36], [-3.18, 2.26, 20.15], [-9.57, -0.0, 20.16], [-5.32, 3.03, 20.2], [-7.43, -0.77, 20.21], [-12.71, -0.12, 21.99], [-2.15, 3.03, 22.02], [-10.6, -0.76, 22.03], [-8.5, -3.84, 22.05], [-7.41, -0.78, 23.93], [-3.16, 2.26, 23.92], [-9.54, 0.04, 23.88], [-5.28, 2.9, 23.95], [-8.5, -3.79, 25.7], [-12.66, 0.0, 25.64], [-2.2, 3.02, 25.85], [-10.55, -0.79, 25.74], [-9.48, -0.01, 27.5], [-4.89, 3.41, 26.92], [-7.4, -0.71, 27.81], [-3.17, 2.25, 27.8], [-4.15, -0.78, 6.9], [-6.32, 2.34, 7.0], [-5.97, 0.24, 7.69], [-8.18, 3.26, 7.58], [-9.55, 2.24, 8.95], [-3.23, -0.06, 8.9], [-7.41, -3.08, 8.97], [-5.34, 5.29, 9.05], [-6.32, -0.13, 10.82], [-4.24, -3.03, 10.85], [-4.2, -0.74, 10.85], [-6.39, 2.22, 10.87], [-5.35, 5.26, 12.72], [-9.55, 2.28, 12.74], [-3.2, -0.0, 12.75], [-7.36, -3.15, 12.78], [-6.38, 2.26, 14.56], [-6.37, -0.0, 14.57], [-8.52, 3.03, 14.62], [-4.22, -0.77, 14.62], [-3.11, -0.12, 16.41], [-7.45, -3.03, 16.44], [-5.3, 5.31, 16.44], [-9.6, 2.22, 16.46], [-4.25, -0.81, 18.31], [-6.35, 2.28, 18.33], [-6.4, -0.0, 18.34], [-8.46, 2.92, 18.36], [-9.58, 2.26, 20.15], [-3.17, -0.0, 20.16], [-7.42, -3.04, 20.2], [-5.33, 5.3, 20.21], [-6.31, -0.12, 21.99], [-8.55, 3.03, 22.02], [-4.2, -0.76, 22.03], [-6.4, 2.22, 22.05], [-5.36, 5.25, 23.89], [-9.54, 2.31, 23.94], [-3.21, -0.01, 23.95], [-7.35, -3.13, 23.93], [-6.42, 2.27, 25.75], [-6.37, -0.04, 25.88], [-8.64, 2.96, 25.95], [-4.2, -0.82, 25.85], [-3.0, 0.04, 27.46], [-7.06, -2.8, 27.13], [-0.84, -0.53, 27.63], [-9.59, 2.18, 27.88], [-5.36, -0.57, 50.65], [-9.97, 0.7, 50.65], [-6.61, -2.91, 49.65], [-7.35, 1.13, 49.64], [-2.48, -0.04, 49.86], [-11.42, -1.83, 49.84], [-4.13, -0.46, 49.33], [-10.47, -0.41, 49.32], [-3.91, -2.29, 49.05], [-8.82, -1.24, 49.05], [-4.67, 1.44, 48.9], [-7.78, -5.34, 48.9], [-1.95, 2.25, 48.13], [-5.24, 4.47, 48.11], [-5.87, -0.63, 47.99], [-9.73, 1.16, 47.99], [-10.99, -0.95, 47.33], [-3.45, -0.15, 47.34], [-7.44, -3.28, 47.17], [-6.72, 1.82, 47.17], [-7.17, -5.06, 46.92], [-5.13, 0.97, 46.92], [-0.33, 0.43, 46.4], [-4.03, 2.34, 46.4], [-4.65, -2.55, 46.33], [-8.32, -0.61, 46.33], [-10.52, 0.93, 45.39], [-5.38, 0.03, 45.39], [-9.69, -2.98, 45.33], [-6.27, 4.06, 45.32], [-2.67, 0.56, 44.46], [-3.38, 4.63, 44.46], [-7.05, -2.43, 44.42], [-7.64, 1.7, 44.41], [-8.66, -3.01, 43.83], [-6.57, 3.06, 43.83], [-8.46, -4.79, 43.55], [-4.98, 2.25, 43.55], [-9.18, -1.03, 43.48], [-3.96, -1.87, 43.48], [-6.39, -0.27, 42.69], [-9.88, 1.79, 42.68], [-10.4, -3.13, 42.68], [-5.87, 4.66, 42.68], [-7.1, 2.56, 41.88], [-8.0, -2.66, 41.89], [-3.51, 0.26, 41.82], [-11.3, -0.73, 41.81], [-3.3, -1.52, 41.53], [-9.7, -1.53, 41.53], [-4.92, -2.11, 40.94], [-8.63, -0.17, 40.95], [-0.8, 0.96, 40.91], [-4.39, 2.96, 40.92], [-2.27, -1.56, 40.04], [-10.0, -2.53, 40.05], [-5.77, 0.52, 39.96], [-6.54, -4.58, 39.95], [-7.25, -2.0, 39.09], [-7.96, 2.06, 39.09], [-3.13, 1.08, 39.05], [-3.72, 5.21, 39.04], [-4.75, 0.49, 38.46], [-11.15, 0.5, 38.46], [-4.55, -1.29, 38.18], [-9.56, -0.31, 38.18], [-5.26, 2.47, 38.11], [-8.54, -4.44, 38.11], [-2.47, 3.23, 37.32], [-1.66, -0.77, 37.31], [-6.48, 0.37, 37.31], [-6.15, -3.98, 37.31], [-11.68, -0.0, 36.51], [-4.09, 0.84, 36.52], [-8.09, -2.31, 36.45], [-7.38, 2.78, 36.44], [-7.88, -4.09, 36.17], [-5.79, 1.97, 36.16], [-1.0, 1.39, 35.58], [-4.72, 3.33, 35.58], [-5.38, -1.6, 35.54], [-8.97, 0.4, 35.55], [-6.84, -4.12, 34.68], [-6.11, 0.97, 34.69], [-10.51, -2.15, 34.45], [-2.56, -1.0, 34.57], [-3.36, 1.52, 33.63], [-4.09, 5.64, 33.64], [-7.8, -1.52, 33.7], [-8.24, 2.68, 33.71], [-9.4, -2.04, 33.03], [-2.9, -2.02, 33.1], [-9.15, -3.81, 32.65], [-5.58, 3.27, 32.83], [-9.97, -0.12, 32.82], [-4.63, -0.94, 32.84], [-7.09, 0.61, 32.0], [-6.14, -3.28, 32.11], [-11.1, -2.1, 31.65], [-2.32, -0.42, 31.87], [-3.44, -2.52, 31.19], [-8.71, -1.61, 31.14], [-4.43, 1.13, 31.04], [-11.97, 0.32, 30.91], [-4.11, -0.66, 30.79], [-10.32, -0.45, 30.72], [-5.78, -1.19, 30.52], [-9.3, 1.0, 30.59], [-0.83, 2.17, 29.89], [-5.04, 3.73, 30.28], [-3.41, -0.67, 29.1], [-10.35, -0.95, 28.94]], "largest_force_eV_per_A": 0.079}, "notes_on_the_results": {"warnings": ["Ba₃W₂O₉'s bare levels, and so the dipole, are those of its partly filled plane, and may be far from a real surface's. So may the line-up, where the crystals hardly bond."]}, "run_times": ["structure search with the learned potential PET-MAD and D3 (208 atoms): 370 s on 16 vCPUs (Intel Xeon).", "r²SCAN+rVV10 potentials and edges of a bulk crystal in our DFT code, 2 runs (12 to 28 atoms): 11 to 20 s each on 16 vCPUs (AMD EPYC, Intel Xeon).", "HSE06 band edges of a bulk crystal in our DFT code (12 atoms): 51 s on 16 vCPUs (AMD EPYC).", "HSE06 band edges of a bulk crystal in our DFT code (28 atoms): 9 s on 60 vCPUs (AMD EPYC).", "r²SCAN+rVV10 relaxation of a slab in our DFT code, 3 runs (96 to 208 atoms): 81 to 3,464 s each on 16 vCPUs (Intel Xeon).", "r²SCAN+rVV10 single point of a slab in our DFT code, 3 runs (96 to 208 atoms): 127 to 449 s each on 16 vCPUs (Intel Xeon)."]}